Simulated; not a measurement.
{"formula": "LaMg5Sb4", "space_group": "P-3m1", "property": "plasma frequency and Fermi velocity", "method": {"name": "r²SCAN+rVV10", "program": "The DFT code and BoltzTraP2 26.3.1", "known_error": "In our tests on 28 metals, its plasma frequencies missed the measured ones by 13% in the median and were mostly too high, most of all in the magnets Fe and FeSn, at 1.7 and 2.6 times the measured."}, "notes": ["BoltzTraP2 interpolated the bands from 553 irreducible k-points. The sums over the Fermi surface are at 300 K, without spin–orbit coupling. The plasma frequency is Drude's, unscreened. All electrons are taken to have one mean free path λ, which isn't calculated. Correlations that make electrons heavier are left out."], "values": {"plasma_frequency_eV": 2.56, "rms_fermi_velocity_1e5_m_per_s": 5.2, "resistivity_times_mean_free_path_1e-16_ohm_m2": 40.5, "lowest_plasma_frequency_eV": 0.81, "highest_plasma_frequency_eV": 3.08, "resistivity_times_mean_free_path_along_best_axis_1e-16_ohm_m2": 28.3, "resistivity_times_mean_free_path_along_worst_axis_1e-16_ohm_m2": 296}, "structure": {"cell": {"a": 4.624, "c": 14.812}, "sites": [["La", "1a", 0, 0, 0], ["Mg", "1b", 0, 0, 0.5], ["Mg", "2d", "1/3", "2/3", 0.1936], ["Mg", "2d", "1/3", "2/3", 0.6713], ["Sb", "2d", "1/3", "2/3", 0.3897], ["Sb", "2d", "1/3", "2/3", 0.8687]], "relaxed_in": "r²SCAN+rVV10", "starting_structure": "a guess, made by putting other elements into another crystal's structure, and relaxing or resizing it with learned potentials"}, "ground_state": {"method": "r²SCAN+rVV10", "program": "dft", "energy_above_hull_meV_per_atom": 2, "magnetic_order": "none"}, "notes_on_the_results": {"notes": ["The plasma frequency is 3.08 eV in the ab plane and 0.81 along c, with a root mean square of 2.56. On their own k-mesh, these sums have 0.25 states per eV and atom at the Fermi level.", "The resistivity times λ is 28.3 × 10⁻¹⁶ Ω m² in the ab plane and 296 along c, with a harmonic mean of 40.5."]}, "run_times": {"this_property": ["r²SCAN+rVV10 single point with band energies, 7 runs (10 atoms, 225 k-points): from 8 s (bands at 50 k-points) to 27 s (bands at 553 k-points) on 16 vCPUs (AMD EPYC), summing to 1.9 min.", "BoltzTraP2, band interpolation and Boltzmann transport, 4 runs (10 atoms, 3 bands): from 3 s (50 irreducible k-points) to 5 s (553 irreducible k-points) on 4 vCPUs (AMD EPYC), summing to 14 s.", "Together these used 32 vCPU-minutes."]}}